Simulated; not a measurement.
{"material": "Im-3m V(111) on P-6m2 InSe(0001)", "family": "metals on semiconductors and insulators", "design": {"substrate": "InSe P-6m2", "film": "V", "fit": 1}, "method": "One abrupt interface between two stoichiometric slabs in vacuum, at 0 K, with the film strained to the substrate. Indices are on the axes of each space group's standard setting. Each crystal was relaxed beforehand in r²SCAN+rVV10 in VASP. The learned potential PET-MAD ranked its faces and endings, and with D3 chose the arrangement, and but for magnetic metals and some other magnets set the film's thinning and inner displacements and each slab's far face, which DFT holds as they are. r²SCAN+rVV10 in our DFT code (PAW, 480 eV, dipole correction) relaxed up to 6 Å on each side of the interface, and the same atoms of each slab alone, for up to three pairs of endings. The values are those of the pair with the highest work of separation less the cost of its two cuts, which is the potential's less what the bare slabs gain in DFT. Band edges are those of the unstrained bulk crystals in HSE06, plus any spin–orbit shift from r²SCAN in VASP, lined up by the atoms' potentials in each slab's middle, and followed to the interface along any field there.", "check_against_measurements": {"summary": "The barriers were compared with published measurements on 249 pairs, whatever face was measured and with a pair's two barriers related by its measured gap, and were 0.45 eV off for electrons and 0.53 for holes (root mean square), with the largest misses on wide gaps. Their differences between two substrates under one metal beat predicting none, though for electrons only narrowly without the gaps of over 5 eV, but those between two metals on one substrate didn't: they were 0.44 eV off against 0.38, though 70% of those measured at 0.2 eV or more had the right sign. The works were compared with those of 62 pairs, mostly from liquid drops on ceramics or glass and then raised by 28% (the median by which the solid metals' calculated surface energies exceed their liquids' measured surface tensions), and were 0.76 J/m² too high on average, most of all on nitrides, SiC and diamond, and their differences were worse than predicting none (1.04 against 0.54 J/m²). The dipole is unchecked. Where two metals' barriers were calculated to differ by 0.65 eV or more, the measured difference was typically a third of that, so a ranking of metals is the calculation's, and may not hold in real contacts. The 25 electron barriers that were calculated at 0.6 eV or less, with 1.5 eV or more for holes, were 0.5 eV too low on average. About a fifth of the library was added after this comparison: most of its magnets, ordered alloys and semimetals, every crystal of over 24 atoms, and those with Pr, Nd or a noble gas. Eleven electron barriers with those metals, seven of them Cr's, were then 0.77 eV off, or 0.43 without Cr on BN, which was 2.2 eV too low. Three more were stopped unfinished.", "properties": {"electron barrier": {"bar": "missed, with an error in a change of substrate of 0.63 eV, against a bar of 0.40 and 1.31 for predicting no change", "least_change_taken_as_resolved": "0.65 eV"}, "hole barrier": {"bar": "missed, with an error in a change of substrate of 0.80 eV, against a bar of 0.40 and 1.71 for predicting no change", "least_change_taken_as_resolved": "0.8 eV"}}, "failed": {"a barrier's change between two metals on one substrate": "an error of 0.44 eV, against a bar of 0.40 and 0.38 for predicting no change", "work of separation": "an error in a change of 1.04 J/m², against a bar of 0.45 and 0.54 for predicting no change"}}, "known_limit": "Against measurements of liquid metals on crystals with a gap, this method's works of separation did worse than predicting no change. They are those of ideal, clean faces, and can be many times the measured ones, above all on diamond, SiC and nitrides.", "warnings": ["V is taken to have no magnetic order, and so has no spin here, whether or not r²SCAN would give it a moment.", "Nothing tests how far the two crystals would react in time, or whether this interface could be grown. Other faces, endings or oxygen contents can give very different values."], "caution": "Some of these results are doubtful; see the notes after them.", "substrate": {"formula": "InSe", "space_group": "P-6m2", "lattice_lengths_A": [4.026, 4.026, 16.891], "face": "(0001)", "cells_in_the_ending": 1, "outer_planes_before_relaxing": "Se, In at 1.3 Å", "on_the_relaxed_bare_face": "each element's outermost atom lies at a depth of 0.0 Å for Se and 1.3 Å for In", "hse06_gap_eV": 1.1, "r2scan_rvv10_gap_without_spin_orbit_coupling_eV": 0.79, "spin_orbit_coupling_included": true, "bare_ionisation_energy_eV": 5.66, "bare_electron_affinity_eV": 4.56}, "film": {"formula": "V", "space_group": "Im-3m", "lattice_lengths_A": [2.979, 2.979, 2.979], "face": "(111)", "cells_in_the_ending": 1, "outer_planes_before_relaxing": "V, V at 0.9 Å, V at 1.7 Å, V at 2.6 Å", "note": "The lattice lengths are the unstrained crystal's, and the bare levels the strained film's.", "bare_work_function_eV": 3.65}, "fit": "1 cell of V(111) on 1 of InSe(0001), with [1-10] along [11-20], in 14.0 Å² and 30 atoms; the film is strained by −4.4% and −4.4% in the plane and +6.5% along its normal", "values": {"electron_barrier_eV": 0.65, "hole_barrier_eV": 0.45, "work_of_separation_J_per_m2": 2.76, "shortest_distance_across_A": 2.44, "interface_dipole_eV": -1.56}, "standard_errors": {}, "definitions": {"electron_barrier_eV": "The substrate's conduction edge less the Fermi level.", "hole_barrier_eV": "The Fermi level less the substrate's valence edge.", "work_of_separation_J_per_m2": "The energy to part the interface into two relaxed slabs, with the film still strained.", "shortest_distance_across_A": "The shortest distance between an atom of the substrate and one of the film.", "interface_dipole_eV": "How far joining raises the film's levels against the substrate's, from where a common vacuum level puts them."}, "search": ["the learned potential PET-MAD, with D3's dispersion, relaxed 32 placings, and has a work of separation of 2.89 J/m² for this one", "InSe ends, before relaxing and in one cell of its face, in Se, In at 1.3 Å"], "other_endings": [], "bonding": "shortest distance across 2.44 Å (V–Se, the film's atom first); contacts within 1.17 times their covalent radii and 0.7 Å of both atoms' shortest: V–Se 49.9 per nm² at 2.44–2.79 Å, V–In 7.1 per nm² at 3.04 Å", "structure": {"cell_A": [[4.026, 0.0, 0.0], [-2.013, 3.487, 0.0], [0.0, 0.0, 57.6]], "symbols": "Se In In Se Se In In Se Se In In Se Se In In Se V V V V V V V V V V V V V V", "substrate_atoms": 16, "positions_from_the_learned_potential_A": [[0.0, 0.01, 7.07], [0.0, 2.33, 8.34], [0.0, 2.32, 11.13], [0.0, 0.0, 12.4], [2.01, 1.16, 15.52], [0.0, 0.0, 16.79], [0.0, 0.0, 19.58], [2.01, 1.16, 20.84], [0.0, 0.0, 23.97], [0.0, 2.32, 25.23], [0.0, 2.32, 28.02], [0.0, 0.0, 29.29], [2.01, 1.16, 32.41], [4.02, 0.0, 33.74], [0.01, 2.34, 35.95], [0.03, 0.03, 38.24], [2.04, 1.19, 50.53], [0.03, 2.35, 49.69], [0.03, 0.03, 49.01], [2.04, 1.2, 48.0], [0.03, 2.36, 47.09], [0.02, 0.04, 46.18], [2.04, 1.2, 45.27], [0.03, 2.36, 44.36], [0.03, 0.04, 43.46], [2.04, 1.2, 42.52], [0.03, 2.36, 41.61], [0.03, 0.04, 40.76], [2.04, 1.2, 39.77], [0.03, 2.36, 38.92]], "relaxed_positions_A": [[0.0, 0.01, 7.07], [0.0, 2.33, 8.34], [0.0, 2.32, 11.13], [0.0, 0.0, 12.4], [2.01, 1.16, 15.52], [0.0, 0.0, 16.79], [0.0, 0.0, 19.58], [2.01, 1.16, 20.84], [0.0, 0.0, 23.97], [0.0, 2.32, 25.23], [0.0, 2.32, 28.02], [0.0, 0.0, 29.29], [2.01, 1.16, 32.41], [4.03, 0.0, 33.74], [0.01, 2.34, 35.9], [0.02, 0.02, 38.18], [2.03, 1.18, 50.56], [0.02, 2.35, 49.72], [0.02, 0.03, 49.03], [2.03, 1.19, 48.03], [0.02, 2.35, 47.12], [0.02, 0.03, 46.21], [2.03, 1.19, 45.3], [0.02, 2.35, 44.39], [0.01, 0.03, 43.46], [2.03, 1.19, 42.48], [0.03, 2.35, 41.61], [0.02, 0.03, 40.72], [2.04, 1.19, 39.72], [0.02, 2.35, 38.94]], "largest_force_eV_per_A": 0.046}, "notes_on_the_results": {"warnings": ["The joined cell has rearranged, moving an atom of In in InSe by 2.4 Å, and another search could end elsewhere."]}, "run_times": ["structure search with the learned potential PET-MAD and D3 (30 atoms): 80 s on 16 vCPUs (AMD EPYC).", "r²SCAN+rVV10 potentials and edges of a bulk crystal in our DFT code (8 atoms): 7 s on 16 vCPUs (AMD EPYC).", "HSE06 band edges of a bulk crystal in our DFT code (8 atoms): 10 s on 16 vCPUs (AMD EPYC).", "r²SCAN+rVV10 relaxation of a slab in our DFT code, 3 runs (14 to 30 atoms): 26 to 166 s each on 16 vCPUs (AMD EPYC, Intel Xeon).", "r²SCAN+rVV10 single point of a slab in our DFT code, 3 runs (14 to 30 atoms): 22 to 108 s each on 16 vCPUs (AMD EPYC)."]}